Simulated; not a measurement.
{"property": "local vibrational modes of a defect", "host": "wurtzite AlN", "formula": "AlN", "defect": "an interstitial N paired with an interstitial N", "symbol": "N_i–N_i", "charge": "+2", "space_group_of_the_host": "P6_3mc", "series": ["Local modes of an interstitial N paired with another defect, in wurtzite AlN", "Local modes of N_i–N_i in wurtzite AlN, by charge", "Local modes of N_i–N_i(+2) across hosts"], "method": "Every value is calculated by DFT, and not measured, in the plane-wave PAW program VASP 6.6.1, and is in the meta-GGA r²SCAN unless it's under another method's name. The cell has 72 sites, on the lattice of r²SCAN in our DFT code, with one mean-value k-point, a cutoff of 500 eV and the PAW files Al and N_GW_new. Its charge has a uniform background, and its forces no correction for that. Each run began with a rough one in PBEsol, from neutral atoms, whose mismatch in charge can set off a BRMIX warning there. The form and spin that it starts from were the lowest at this charge in HSE06, in a search of many sites, shapes and spins in our DFT code, on an earlier build, in which this charge is stable for some Fermi levels. That leaves out states whose carrier spreads into the host's bands. Such a search misses a lower form in about 4% of cases. r²SCAN relaxed that start, and moved each light atom (N#2 and N#1) by ±0.02 Å along three axes. The other force constants began as the perfect supercell's in r²SCAN, with guessed springs for new bonds. Those that a local mode needs were then calculated, by further moves along it, until at least 95% of it lay along calculated moves. That analysis is by our own code. To compare methods, the screened hybrid HSE06 and the GGAs PBEsol and RPBE were each set to relax the defect in that cell, and to move it there along the highest of those modes, up to three (only the highest of a degenerate set), allowing for a small change in their shape. All keep that one lattice. Each method's own would change its values. There is no dispersion term, spin–orbit coupling, temperature or zero-point expansion of the lattice.", "lab_check": "For modes of heavier atoms, r²SCAN passed a check against 45 measured lines in semiconductors, with none in an oxide. It found no mode for one. Its harmonic values of the rest were 2.0% off on average and 9% at worst, and its changes between defects in one host were 8% off, with the right sign in 269 of the 270 that were over 3%. HSE06 was about 2% off, and PBEsol and RPBE 3 to 4% too low. Over both H and heavier atoms, 45 isotope shifts were 4.6% off. Most of the measured lines were read in abstracts, reviews and tables, and no mode in a gap of the host's bands was among them.", "known_error": "In 95 defects in oxides, nitrides and other crystals with wide gaps, a cell of about twice this size changed local modes by 0.5% on average and 2.6% at most, but for one that relaxed otherwise. A 2×2×2 k-mesh changed those of about 120 defects by 0.2% on average and 3% at most. Harder PAW files at 950 eV changed 115 defects' modes by 0.5% on average and 7% at most. Moving every atom changed three defects' by at most 0.2%. A mode near a band's edge can count as local in one cell and not in another, and one can be missed if it's weakly localised, above all in a gap, or if it lies mostly on a displaced neighbour. Under 1,000 cm⁻¹ HSE06's values, which come from its forces, are now and then rough. ", "definitions": "A local mode here lies outside the perfect crystal's phonon bands (over 1% above their top, or in a gap and 2.5% clear of them), and has at least 30% of its kinetic energy on the light atoms and their neighbours. The defect's other atoms may have modes of their own, which are given apart, and only where they were calculated and lie over 2% above the bands. The point group is that of the atoms within about 3 Å of the defect, to 0.05 Å. Modes that it makes degenerate are given as one, at their mean, since the cell's shape and its k-points can split them, and can lower the point group too. Wavenumbers are harmonic unless they're called anharmonic, and are for each element's commonest isotope. Whether a mode shows in infrared absorption or Raman scattering isn't calculated. A light atom's force constants and own wavenumbers are with every other atom held, along its three principal axes, and aren't lines of a spectrum. Its quartiles are those of the wavenumbers among which its kinetic energy along that axis is shared once all atoms move. Inside the host's bands these are rough, since they rest mostly on the perfect crystal's force constants, and are no sharp lines. A small v is a vacancy.", "structure_in_r²SCAN": {"shape": "One N lies 0.94 Å from a 4-fold site of Al, with 2 N at 1.27 to 1.34 Å and 1 Al at 1.82 Å. One N lies 0.97 Å from a 4-fold site of N, with 2 N at 1.27 to 1.37 Å and 1 Al at 1.86 Å. Those two atoms are 1.27 Å apart. Of the host's other atoms, these have drawn together: Al–Al from 3.11 to 2.60 Å and Al–Al from 3.11 to 2.60 Å. Of the host's other atoms, these have drawn apart: N–Al from 1.89 to 2.99 Å and Al–N from 1.89 to 2.87 Å.", "point_group": "Cs", "atoms_Å": {"N#1": "0.000 0.000 0.000", "N#2": "0.092 -0.055 1.269", "N#3": "-1.020 0.582 -0.654", "N#4": "1.245 -0.708 1.610", "Al#5": "1.561 -0.891 -0.301", "Al#6": "-1.125 0.652 2.493", "N#7": "3.881 -2.233 -0.680"}, "largest_force_left_eV/Å": 0.007}, "electrons_in_r²SCAN": {"net_spin_μB": 0, "least_gap_within_one_spin_at_the_k_point_eV": 2.7, "energies_of_other_net_spins_above_it_unrelaxed_eV": {"2 μB": 2.54}}, "top_of_the_host's_phonon_bands_in_r²SCAN": "898 cm⁻¹, from the force constants of a perfect cell of 160 sites. Those lack the long-range field of the longest longitudinal optical waves, which may lie higher, or in a gap. Without that field a gap among the optical bands can also close, and a mode in it then isn't listed.", "local_modes": [{"r²SCAN_wavenumber_cm⁻¹": 1431, "degeneracy": 1, "lies": "59% above the host's phonon bands", "motion": "It's shared by N#1 and N#2.", "shares_of_its_kinetic_energy": {"N#1": 0.53, "N#2": 0.42, "N#3": 0.04}, "moves_for_a_longest_of_1": {"N#1": "-0.20 0.12 -0.97", "N#2": "-0.09 0.05 0.89", "N#3": "0.17 -0.10 0.18"}, "changes_of_bonds_with_those_moves": {"N#1–N#2": 1.86, "N#2–Al#6": -0.69, "N#1–N#3": -0.94, "N#1–Al#5": 0.11}, "direction_of_N#1's_move": "14° from the c axis", "isotopes_in_r²SCAN": [{"change": "¹⁵N in place of ¹⁴N at N#2 and N#1", "wavenumber_cm⁻¹": 1385, "shift_cm⁻¹": -45.9}, {"change": "¹⁵N in place of ¹⁴N at N#3", "wavenumber_cm⁻¹": 1430, "shift_cm⁻¹": -1.7}], "by_method_cm⁻¹": {"r²SCAN": 1431, "HSE06": 1541, "PBEsol": 1429, "RPBE": 1400}, "methods'_range_as_%_of_their_mean": 9.7}, {"r²SCAN_wavenumber_cm⁻¹": 1363, "degeneracy": 1, "lies": "52% above the host's phonon bands", "motion": "It's shared by N#1 and N#2.", "shares_of_its_kinetic_energy": {"N#1": 0.56, "N#2": 0.23, "N#3": 0.17, "N#4": 0.03}, "moves_for_a_longest_of_1": {"N#1": "0.87 -0.49 -0.02", "N#2": "-0.49 0.28 0.33", "N#3": "-0.45 0.26 -0.16", "N#4": "0.16 -0.09 -0.13", "Al#5": "-0.08 0.05 0.01", "Al#6": "0.05 -0.03 -0.04"}, "changes_of_bonds_with_those_moves": {"N#1–N#2": 0.22, "N#2–N#4": 0.61, "N#2–Al#6": -0.7, "N#1–N#3": 1.4, "N#1–Al#5": -1.08}, "direction_of_N#1's_move": "89° from the c axis", "isotopes_in_r²SCAN": [{"change": "¹⁵N in place of ¹⁴N at N#2 and N#1", "wavenumber_cm⁻¹": 1327, "shift_cm⁻¹": -36.3}, {"change": "¹⁵N in place of ¹⁴N at N#3", "wavenumber_cm⁻¹": 1356, "shift_cm⁻¹": -7.5}], "by_method_cm⁻¹": {"r²SCAN": 1363, "HSE06": 1398, "PBEsol": 1338, "RPBE": 1327}, "methods'_range_as_%_of_their_mean": 5.2}, {"r²SCAN_wavenumber_cm⁻¹": 1161, "degeneracy": 1, "lies": "29% above the host's phonon bands", "motion": "It mainly stretches N#4–N#2.", "shares_of_its_kinetic_energy": {"N#2": 0.47, "N#4": 0.39, "N#1": 0.06, "N#3": 0.05}, "moves_for_a_longest_of_1": {"N#1": "-0.31 0.18 0.02", "N#2": "-0.82 0.47 -0.34", "N#3": "0.22 -0.12 0.21", "N#4": "0.73 -0.42 0.33", "Al#5": "0.04 -0.02 -0.07", "Al#6": "0.02 -0.01 -0.05"}, "changes_of_bonds_with_those_moves": {"N#1–N#2": -0.4, "N#2–N#4": 1.89, "N#2–Al#6": -0.54, "N#1–N#3": -0.62, "N#1–Al#5": 0.4}, "direction_of_N#2's_move": "70° from the c axis", "isotopes_in_r²SCAN": [{"change": "¹⁵N in place of ¹⁴N at N#2 and N#1", "wavenumber_cm⁻¹": 1140, "shift_cm⁻¹": -20.5}, {"change": "¹⁵N in place of ¹⁴N at N#4", "wavenumber_cm⁻¹": 1146, "shift_cm⁻¹": -14.6}], "by_method_cm⁻¹": {"r²SCAN": 1161, "HSE06": 1206, "PBEsol": 1179, "RPBE": 1155}, "methods'_range_as_%_of_their_mean": 4.4}, {"r²SCAN_wavenumber_cm⁻¹": 595, "degeneracy": 1, "lies": "in the gap between the host's phonon bands, from 577 to 623 cm⁻¹", "motion": "It's mostly a motion of other atoms, with under a tenth of its kinetic energy on N#2 and N#1.", "shares_of_its_kinetic_energy": {"N#3": 0.21, "N#7": 0.18, "Al#5": 0.05, "N#4": 0.03}, "moves_for_a_longest_of_1": {"N#1": "-0.21 0.09 0.13", "N#2": "-0.09 0.07 0.06", "N#3": "-0.65 0.37 0.66", "N#4": "-0.25 0.17 0.16", "Al#5": "0.29 -0.14 -0.15", "Al#6": "0.07 -0.05 -0.11", "N#7": "-0.77 0.45 0.20"}, "changes_of_bonds_with_those_moves": {"N#2–N#4": -0.16, "N#2–Al#6": -0.27, "N#1–N#3": 0.2, "N#1–Al#5": 0.59}}], "light_atoms_in_r²SCAN": [{"atom": "N#2", "neighbours_Å": {"N#1": 1.274, "N#4": 1.368, "Al#6": 1.865}, "principal_axes": [{"axis": "-0.45 0.25 0.86", "force_constant_eV/Å²": 64.2, "own_wavenumber_cm⁻¹": 1117, "quartiles_cm⁻¹": [690, 1360, 1430]}, {"axis": "0.75 -0.43 0.51", "force_constant_eV/Å²": 49.8, "own_wavenumber_cm⁻¹": 984, "quartiles_cm⁻¹": [410, 1160, 1160]}, {"axis": "0.49 0.87 0.00", "force_constant_eV/Å²": 11.0, "own_wavenumber_cm⁻¹": 462, "quartiles_cm⁻¹": [340, 470, 510]}]}, {"atom": "N#1", "neighbours_Å": {"N#2": 1.274, "N#3": 1.344, "Al#5": 1.822}, "principal_axes": [{"axis": "0.72 -0.41 0.56", "force_constant_eV/Å²": 72.4, "own_wavenumber_cm⁻¹": 1186, "quartiles_cm⁻¹": [580, 1360, 1430]}, {"axis": "0.49 -0.28 -0.83", "force_constant_eV/Å²": 55.2, "own_wavenumber_cm⁻¹": 1036, "quartiles_cm⁻¹": [560, 820, 1360]}, {"axis": "-0.49 -0.87 0.00", "force_constant_eV/Å²": 10.0, "own_wavenumber_cm⁻¹": 441, "quartiles_cm⁻¹": [350, 440, 510]}]}], "bonds_by_method_Å": {"N#1–N#2": {"r²SCAN": 1.274, "HSE06": 1.257, "PBEsol": 1.28, "RPBE": 1.285}}, "host_crystal": {"primitive_cell_Å": ["3.1071 0.0000 0.0000", "-1.5536 2.6908 0.0000", "0.0000 0.0000 4.9789"], "supercell_matrices": {"72 sites": [[-3, -1, -1], [3, 1, -1], [0, -3, 1]]}}, "run_times": ["r²SCAN relaxation, force constants and local modes, in VASP, in the small cell (74 atoms): 3,747 s on 16 vCPUs (AMD EPYC).", "HSE06 relaxation and displacements, in VASP, in the small cell (74 atoms): 1,338 s on 16 vCPUs (AMD EPYC).", "PBEsol relaxation and displacements, in VASP, in the small cell (74 atoms): 202 s on 16 vCPUs (Intel Xeon).", "RPBE relaxation and displacements, in VASP, in the small cell (74 atoms): 223 s on 16 vCPUs (AMD EPYC).", "r²SCAN single point at another spin, in VASP, in the small cell (74 atoms): 108 s on 16 vCPUs (AMD EPYC)."]}